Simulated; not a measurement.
{"material": "Pa-3 PdAs₂(100) on P-4m2 Si₃Ge(210) [diamond structure (310)]", "family": "metals on semiconductors and insulators", "design": {"substrate": "Si3Ge", "film": "PdAs2", "fit": 1}, "method": "One abrupt interface between two stoichiometric slabs in vacuum, at 0 K, with the film strained to the substrate. Indices are on the axes of each space group's standard setting. Each crystal was relaxed beforehand in r²SCAN+rVV10 in VASP. The learned potential PET-MAD ranked its faces and endings, and with D3 chose the arrangement, and but for magnetic metals and some other magnets set the film's thinning and inner displacements and each slab's far face, which DFT holds as they are. r²SCAN+rVV10 in our DFT code (PAW, 480 eV, dipole correction) relaxed up to 6 Å on each side of the interface, and the same atoms of each slab alone, for up to three pairs of endings. The values are those of the pair with the highest work of separation less the cost of its two cuts, which is the potential's less what the bare slabs gain in DFT. Band edges are those of the unstrained bulk crystals in HSE06, plus any spin–orbit shift from r²SCAN in VASP, lined up by the atoms' potentials in each slab's middle, and followed to the interface along any field there.", "check_against_measurements": {"summary": "The barriers were compared with published measurements on 249 pairs, whatever face was measured and with a pair's two barriers related by its measured gap, and were 0.45 eV off for electrons and 0.53 for holes (root mean square), with the largest misses on wide gaps. Their differences between two substrates under one metal beat predicting none, though for electrons only narrowly without the gaps of over 5 eV, but those between two metals on one substrate didn't: they were 0.44 eV off against 0.38, though 70% of those measured at 0.2 eV or more had the right sign. The works were compared with those of 62 pairs, mostly from liquid drops on ceramics or glass and then raised by 28% (the median by which the solid metals' calculated surface energies exceed their liquids' measured surface tensions), and were 0.76 J/m² too high on average, most of all on nitrides, SiC and diamond, and their differences were worse than predicting none (1.04 against 0.54 J/m²). The dipole is unchecked. Where two metals' barriers were calculated to differ by 0.65 eV or more, the measured difference was typically a third of that, so a ranking of metals is the calculation's, and may not hold in real contacts. The 25 electron barriers that were calculated at 0.6 eV or less, with 1.5 eV or more for holes, were 0.5 eV too low on average. About a fifth of the library was added after this comparison: most of its magnets, ordered alloys and semimetals, every crystal of over 24 atoms, and those with Pr, Nd or a noble gas. Eleven electron barriers with those metals, seven of them Cr's, were then 0.77 eV off, or 0.43 without Cr on BN, which was 2.2 eV too low. Three more were stopped unfinished.", "properties": {"electron barrier": {"bar": "missed, with an error in a change of substrate of 0.63 eV, against a bar of 0.40 and 1.31 for predicting no change", "least_change_taken_as_resolved": "0.65 eV"}, "hole barrier": {"bar": "missed, with an error in a change of substrate of 0.80 eV, against a bar of 0.40 and 1.71 for predicting no change", "least_change_taken_as_resolved": "0.8 eV"}}, "failed": {"a barrier's change between two metals on one substrate": "an error of 0.44 eV, against a bar of 0.40 and 0.38 for predicting no change", "work of separation": "an error in a change of 1.04 J/m², against a bar of 0.45 and 0.54 for predicting no change"}}, "known_limit": "Against measurements of liquid metals on crystals with a gap, this method's works of separation did worse than predicting no change. They are those of ideal, clean faces, and can be many times the measured ones, above all on diamond, SiC and nitrides.", "warnings": ["Under this face, Si₃Ge's ordered cell has planes with unlike shares of Si and Ge, where a random alloy's are alike. So its bare levels and the values belong to this ordering and ending, and needn't be the alloy's.", "Si₃Ge is a small ordered cell, which stands for a crystal whose mixed atoms are usually disordered. Its gap and band edges may differ from a random one's by a few tenths of an eV.", "Nothing tests how far the two crystals would react in time, or whether this interface could be grown. Other faces, endings or oxygen contents can give very different values."], "caution": "Some of these results are doubtful; see the notes after them.", "substrate": {"formula": "Si3Ge", "space_group": "P-4m2", "lattice_lengths_A": [3.868, 3.868, 5.496], "face": "(210)", "cells_in_the_ending": 1, "outer_planes_before_relaxing": "Si, SiGe at 0.9 Å, Si₂ at 1.7 Å, SiGe at 2.6 Å (the cut goes through a plane of Si₂, and leaves it partly filled, with Si)", "on_the_relaxed_bare_face": "each element's outermost atom lies at a depth of 0.0 Å for Si and 1.1 Å for Ge", "hse06_gap_eV": 0.82, "r2scan_rvv10_gap_without_spin_orbit_coupling_eV": 0.47, "spin_orbit_coupling_included": true, "bare_ionisation_energy_eV": 5.1, "bare_electron_affinity_eV": 4.27}, "film": {"formula": "PdAs2", "space_group": "Pa-3", "lattice_lengths_A": [6.01, 6.01, 6.01], "face": "(100)", "cells_in_the_ending": 1, "outer_planes_before_relaxing": "As₂, Pd₂ at 0.7 Å, As₂ at 1.4 Å", "on_the_relaxed_bare_face": "each element's outermost atom lies at a depth of 0.0 Å for As and 0.8 Å for Pd", "note": "The lattice lengths are the unstrained crystal's, and the bare levels the strained film's.", "bare_work_function_eV": 5.14}, "fit": "4 cells of PdAs₂(100) on 3 of Si₃Ge(210), with [011] along [1-20], in 142.6 Å² and 270 atoms; the film is strained by +1.8% and −3.0% in the plane and +0.7% along its normal", "values": {"electron_barrier_eV": 0.54, "hole_barrier_eV": 0.28, "work_of_separation_J_per_m2": 1.69, "shortest_distance_across_A": 2.34, "interface_dipole_eV": 0.32}, "standard_errors": {}, "definitions": {"electron_barrier_eV": "The substrate's conduction edge less the Fermi level.", "hole_barrier_eV": "The Fermi level less the substrate's valence edge.", "work_of_separation_J_per_m2": "The energy to part the interface into two relaxed slabs, with the film still strained.", "shortest_distance_across_A": "The shortest distance between an atom of the substrate and one of the film.", "interface_dipole_eV": "How far joining raises the film's levels against the substrate's, from where a common vacuum level puts them."}, "search": ["the learned potential PET-MAD, with D3's dispersion, relaxed 32 placings, and has a work of separation of 1.82 J/m² for this one", "Si₃Ge ends, before relaxing and in one cell of its face, in Si, SiGe at 0.9 Å, Si₂ at 1.7 Å, SiGe at 2.6 Å (the cut goes through a plane of Si₂, and leaves it partly filled, with Si)", "PdAs₂ ends, before relaxing and in one cell of its face, in As₂, Pd₂ at 0.7 Å, As₂ at 1.4 Å", "Si₃Ge's indices are on its ordered cell's axes, and its (210) is the (310) face of its parent diamond structure", "the far face of Si₃Ge, away from the interface, is capped with hydrogen, which the count of atoms includes"], "other_endings": [], "bonding": "shortest distance across 2.34 Å (As–Si, the film's atom first); contacts within 1.17 times their covalent radii and 0.7 Å of both atoms' shortest: As–Si 5.6 per nm² at 2.34–2.60 Å, Pd–Si 3.5 per nm² at 2.34–2.57 Å, As–Ge 1.4 per nm² at 2.41–2.57 Å, Pd–Ge 1.4 per nm² at 2.53–2.60 Å", "structure": {"cell_A": [[0.0, 8.649, 0.0], [-16.488, 0.0, 0.0], [0.0, 0.0, 48.0]], "symbols": "Si Ge Si Si Si Ge Si Si Si Ge Si Si Si Ge Si Si Si Ge Si Si Si Ge Si Si Si Ge Si Si Si Ge Si Si Si Ge Si Si Si Ge Si Si Si Ge Si Si Si Ge Si Si Si Ge Si Si H H H H H H Si Ge Si Si Si Ge Si Si Si Ge Si Si Si Ge Si Si Si Ge Si Si Si Ge Si Si Si Ge Si Si Si Ge Si Si Si Ge Si Si Si Ge Si Si Si Ge Si Si Si Ge Si Si Si Ge Si Si H H H H H H Si Ge Si Si Si Ge Si Si Si Ge Si Si Si Ge Si Si Si Ge Si Si Si Ge Si Si Si Ge Si Si Si Ge Si Si Si Ge Si Si Si Ge Si Si Si Ge Si Si Si Ge Si Si Si Ge Si Si H H H H H H As As Pd Pd As As As As Pd Pd As As As As Pd Pd As As As As Pd Pd As As As As Pd Pd As As As As Pd Pd As As As As Pd Pd As As As As Pd Pd As As As As Pd Pd As As As As Pd Pd As As As As Pd Pd As As As As Pd Pd As As As As Pd Pd As As As As Pd Pd As As As As Pd Pd As As As As Pd Pd As As", "substrate_atoms": 174, "positions_from_the_learned_potential_A": [[-8.0, 4.6, 7.61], [-10.89, 1.83, 8.47], [-9.6, 6.06, 8.51], [-8.3, 7.75, 9.44], [-6.9, 3.45, 9.34], [-10.99, 5.16, 10.22], [-9.6, 0.88, 10.23], [-8.24, 2.6, 11.08], [-6.89, 6.9, 11.1], [-11.0, 0.0, 11.95], [-9.58, 4.33, 11.96], [-8.24, 6.05, 12.83], [-6.91, 1.73, 12.82], [-10.99, 3.46, 13.68], [-9.59, 7.78, 13.68], [-8.24, 0.86, 14.55], [-6.9, 5.19, 14.55], [-10.99, 6.92, 15.41], [-9.59, 2.59, 15.41], [-8.24, 4.32, 16.28], [-6.9, 0.0, 16.28], [-10.99, 1.73, 17.14], [-9.59, 6.05, 17.14], [-8.24, 7.78, 18.01], [-6.9, 3.46, 18.01], [-10.99, 5.19, 18.87], [-9.59, 0.86, 18.87], [-8.24, 2.59, 19.74], [-6.9, 6.92, 19.74], [-10.99, 0.0, 20.6], [-9.59, 4.32, 20.6], [-8.24, 6.05, 21.47], [-6.9, 1.73, 21.47], [-10.99, 3.46, 22.33], [-9.59, 7.78, 22.33], [-8.24, 0.86, 23.2], [-6.9, 5.19, 23.2], [-10.99, 6.92, 24.06], [-9.59, 2.59, 24.06], [-8.25, 4.36, 24.95], [-6.93, 8.62, 24.97], [-10.99, 1.78, 25.83], [-9.64, 6.08, 25.84], [-8.3, 7.83, 26.74], [-6.82, 3.53, 26.65], [-10.97, 5.23, 27.67], [-9.49, 1.06, 27.56], [-8.16, 2.83, 28.45], [-7.34, 6.75, 28.65], [-10.86, 0.26, 29.3], [-9.11, 4.91, 29.2], [-6.28, 2.39, 29.95], [-6.97, 5.46, 6.98], [-8.51, 3.71, 6.54], [-11.56, 0.76, 7.63], [-9.94, 2.55, 7.51], [-10.45, 6.64, 7.43], [-7.45, 8.23, 8.32], [-2.5, 4.6, 7.61], [-5.39, 1.83, 8.47], [-4.1, 6.06, 8.51], [-2.81, 7.75, 9.44], [-1.4, 3.45, 9.34], [-5.5, 5.16, 10.22], [-4.1, 0.88, 10.23], [-2.75, 2.6, 11.08], [-1.4, 6.9, 11.1], [-5.51, 0.0, 11.95], [-4.08, 4.33, 11.96], [-2.74, 6.05, 12.83], [-1.41, 1.73, 12.82], [-5.5, 3.46, 13.68], [-4.09, 7.78, 13.68], [-2.75, 0.86, 14.55], [-1.4, 5.19, 14.55], [-5.5, 6.92, 15.41], [-4.09, 2.59, 15.41], [-2.75, 4.32, 16.28], [-1.4, 0.0, 16.28], [-5.5, 1.73, 17.14], [-4.09, 6.05, 17.14], [-2.75, 7.78, 18.01], [-1.4, 3.46, 18.01], [-5.5, 5.19, 18.87], [-4.09, 0.86, 18.87], [-2.75, 2.59, 19.74], [-1.4, 6.92, 19.74], [-5.5, 0.0, 20.6], [-4.09, 4.32, 20.6], [-2.75, 6.05, 21.47], [-1.4, 1.73, 21.47], [-5.5, 3.46, 22.33], [-4.09, 7.78, 22.33], [-2.75, 0.86, 23.2], [-1.4, 5.19, 23.2], [-5.5, 6.92, 24.06], [-4.09, 2.59, 24.06], [-2.76, 4.33, 24.92], [-1.45, 8.59, 24.89], [-5.52, 1.72, 25.78], [-4.18, 6.04, 25.8], [-2.79, 7.72, 26.59], [-1.3, 3.4, 26.53], [-5.54, 5.3, 27.65], [-4.07, 0.85, 27.45], [-2.77, 2.67, 28.15], [-1.77, 6.47, 28.3], [-5.6, 8.63, 29.09], [-3.55, 4.76, 28.93], [-1.67, 1.48, 29.78], [-1.47, 5.46, 6.98], [-3.02, 3.71, 6.54], [-6.07, 0.76, 7.63], [-4.45, 2.55, 7.51], [-4.95, 6.64, 7.43], [-1.96, 8.23, 8.32], [-13.49, 4.6, 7.61], [-16.38, 1.83, 8.47], [-15.1, 6.06, 8.51], [-13.8, 7.75, 9.44], [-12.4, 3.45, 9.34], [-0.0, 5.16, 10.22], [-15.09, 0.88, 10.23], [-13.74, 2.6, 11.08], [-12.39, 6.9, 11.1], [-0.01, 0.0, 11.95], [-15.08, 4.33, 11.96], [-13.74, 6.05, 12.83], [-12.4, 1.73, 12.82], [0.0, 3.46, 13.68], [-15.09, 7.78, 13.68], [-13.74, 0.86, 14.55], [-12.39, 5.19, 14.55], [0.0, 6.92, 15.41], [-15.09, 2.59, 15.41], [-13.74, 4.32, 16.28], [-12.39, 0.0, 16.28], [0.0, 1.73, 17.14], [-15.09, 6.05, 17.14], [-13.74, 7.78, 18.01], [-12.39, 3.46, 18.01], [0.0, 5.19, 18.87], [-15.09, 0.86, 18.87], [-13.74, 2.59, 19.74], [-12.39, 6.92, 19.74], [0.0, 0.0, 20.6], [-15.09, 4.32, 20.6], [-13.74, 6.05, 21.47], [-12.39, 1.73, 21.47], [0.0, 3.46, 22.33], [-15.09, 7.78, 22.33], [-13.74, 0.86, 23.2], [-12.39, 5.19, 23.2], [0.0, 6.92, 24.06], [-15.09, 2.59, 24.06], [-13.73, 4.33, 24.94], [-12.39, 0.01, 24.97], [-0.0, 1.61, 25.7], [-15.06, 6.05, 25.83], [-13.68, 7.74, 26.74], [-12.43, 3.49, 26.73], [-16.45, 5.12, 27.55], [-15.21, 0.69, 27.46], [-14.0, 2.55, 28.23], [-12.22, 7.08, 28.54], [-0.36, 8.33, 28.97], [-15.14, 4.23, 29.4], [-12.71, 1.62, 29.87], [-12.46, 5.46, 6.98], [-14.01, 3.71, 6.54], [-0.57, 0.76, 7.63], [-15.44, 2.55, 7.51], [-15.95, 6.64, 7.43], [-12.95, 8.23, 8.32], [-14.11, 1.57, 41.46], [-11.07, 0.5, 41.44], [-16.17, 6.94, 40.66], [-12.0, 7.01, 40.65], [-14.09, 8.2, 40.14], [-0.77, 0.49, 40.17], [-15.12, 2.62, 38.42], [-11.97, 1.63, 38.43], [-14.03, 4.78, 37.73], [-14.04, 0.45, 37.73], [-12.97, 6.94, 37.04], [-16.1, 7.93, 37.02], [-14.03, 1.43, 35.43], [-10.9, 0.43, 35.4], [-16.07, 6.94, 34.73], [-11.98, 6.92, 34.66], [-14.01, 8.14, 33.99], [-0.7, 0.44, 34.13], [-15.1, 2.63, 32.34], [-11.87, 1.66, 32.46], [-14.04, 4.79, 31.57], [-13.92, 0.53, 31.66], [-13.06, 6.93, 30.81], [-16.08, 8.17, 31.23], [-5.87, 1.57, 41.46], [-2.82, 0.5, 41.44], [-7.93, 6.94, 40.66], [-3.75, 7.01, 40.65], [-5.85, 8.2, 40.14], [-9.01, 0.49, 40.17], [-6.88, 2.62, 38.42], [-3.73, 1.63, 38.43], [-5.78, 4.78, 37.73], [-5.8, 0.45, 37.73], [-4.73, 6.94, 37.04], [-7.86, 7.93, 37.02], [-5.81, 1.44, 35.42], [-2.69, 0.47, 35.45], [-7.88, 6.95, 34.7], [-3.76, 6.95, 34.71], [-5.81, 8.15, 33.96], [-8.95, 0.45, 33.99], [-6.9, 2.67, 32.37], [-3.75, 1.71, 32.28], [-5.86, 4.85, 31.78], [-5.82, 0.49, 31.62], [-4.74, 6.95, 30.89], [-7.86, 7.85, 30.9], [-9.99, 5.9, 41.46], [-6.94, 4.82, 41.44], [-12.05, 2.61, 40.66], [-7.87, 2.68, 40.65], [-9.97, 3.87, 40.14], [-13.13, 4.81, 40.17], [-11.0, 6.94, 38.42], [-7.85, 5.95, 38.43], [-9.91, 0.46, 37.73], [-9.92, 4.77, 37.73], [-8.85, 2.61, 37.04], [-11.98, 3.6, 37.02], [-9.94, 5.76, 35.41], [-6.82, 4.78, 35.44], [-11.97, 2.63, 34.74], [-7.89, 2.62, 34.74], [-9.92, 3.81, 33.97], [-13.07, 4.77, 33.96], [-11.04, 6.87, 32.2], [-7.91, 5.95, 32.37], [-9.9, 0.35, 31.63], [-9.85, 4.71, 31.53], [-8.88, 2.5, 30.96], [-11.97, 3.59, 30.96], [-1.75, 5.9, 41.46], [-15.19, 4.82, 41.44], [-3.8, 2.61, 40.66], [-16.12, 2.68, 40.65], [-1.72, 3.87, 40.14], [-4.89, 4.81, 40.17], [-2.75, 6.94, 38.42], [-16.1, 5.95, 38.43], [-1.66, 0.46, 37.73], [-1.68, 4.77, 37.73], [-0.6, 2.61, 37.04], [-3.74, 3.6, 37.02], [-1.68, 5.78, 35.43], [-15.0, 4.77, 35.4], [-3.75, 2.64, 34.7], [-16.1, 2.62, 34.71], [-1.67, 3.81, 34.04], [-4.85, 4.8, 34.07], [-2.8, 7.01, 32.37], [-16.04, 6.03, 32.36], [-1.72, 0.51, 31.91], [-1.63, 4.94, 31.8], [-0.33, 3.16, 30.7], [-3.73, 3.95, 31.15]], "relaxed_positions_A": [[-8.0, 4.6, 7.61], [-10.89, 1.83, 8.47], [-9.6, 6.06, 8.51], [-8.3, 7.75, 9.44], [-6.9, 3.45, 9.34], [-10.99, 5.16, 10.22], [-9.6, 0.88, 10.23], [-8.24, 2.6, 11.08], [-6.89, 6.9, 11.1], [-11.0, 0.0, 11.95], [-9.58, 4.33, 11.96], [-8.24, 6.05, 12.83], [-6.91, 1.73, 12.82], [-10.99, 3.46, 13.68], [-9.59, 7.78, 13.68], [-8.24, 0.86, 14.55], [-6.9, 5.19, 14.55], [-10.99, 6.92, 15.41], [-9.59, 2.59, 15.41], [-8.24, 4.32, 16.28], [-6.9, 0.0, 16.28], [-10.99, 1.73, 17.14], [-9.59, 6.05, 17.14], [-8.24, 7.78, 18.01], [-6.9, 3.46, 18.01], [-10.99, 5.19, 18.87], [-9.59, 0.86, 18.87], [-8.24, 2.59, 19.74], [-6.9, 6.92, 19.74], [-10.99, 0.0, 20.6], [-9.59, 4.32, 20.6], [-8.24, 6.05, 21.47], [-6.9, 1.73, 21.47], [-10.99, 3.46, 22.33], [-9.59, 7.78, 22.33], [-8.24, 0.86, 23.2], [-6.9, 5.19, 23.2], [-10.99, 6.92, 24.06], [-9.59, 2.59, 24.06], [-8.25, 4.36, 24.97], [-6.93, 8.62, 24.96], [-10.97, 1.78, 25.84], [-9.65, 6.08, 25.84], [-8.3, 7.82, 26.73], [-6.82, 3.5, 26.67], [-10.96, 5.21, 27.7], [-9.48, 1.05, 27.57], [-8.13, 2.79, 28.5], [-7.33, 6.76, 28.64], [-10.86, 0.25, 29.31], [-9.07, 4.91, 29.2], [-6.11, 2.41, 29.95], [-6.97, 5.46, 6.98], [-8.51, 3.71, 6.54], [-11.56, 0.76, 7.63], [-9.94, 2.55, 7.51], [-10.45, 6.64, 7.43], [-7.45, 8.23, 8.32], [-2.5, 4.6, 7.61], [-5.39, 1.83, 8.47], [-4.1, 6.06, 8.51], [-2.81, 7.75, 9.44], [-1.4, 3.45, 9.34], [-5.5, 5.16, 10.22], [-4.1, 0.88, 10.23], [-2.75, 2.6, 11.08], [-1.4, 6.9, 11.1], [-5.51, 0.0, 11.95], [-4.08, 4.33, 11.96], [-2.74, 6.05, 12.83], [-1.41, 1.73, 12.82], [-5.5, 3.46, 13.68], [-4.09, 7.78, 13.68], [-2.75, 0.86, 14.55], [-1.4, 5.19, 14.55], [-5.5, 6.92, 15.41], [-4.09, 2.59, 15.41], [-2.75, 4.32, 16.28], [-1.4, 0.0, 16.28], [-5.5, 1.73, 17.14], [-4.09, 6.05, 17.14], [-2.75, 7.78, 18.01], [-1.4, 3.46, 18.01], [-5.5, 5.19, 18.87], [-4.09, 0.86, 18.87], [-2.75, 2.59, 19.74], [-1.4, 6.92, 19.74], [-5.5, 0.0, 20.6], [-4.09, 4.32, 20.6], [-2.75, 6.05, 21.47], [-1.4, 1.73, 21.47], [-5.5, 3.46, 22.33], [-4.09, 7.78, 22.33], [-2.75, 0.86, 23.2], [-1.4, 5.19, 23.2], [-5.5, 6.92, 24.06], [-4.09, 2.59, 24.06], [-2.74, 4.33, 24.94], [-1.43, 8.6, 24.88], [-5.53, 1.71, 25.77], [-4.17, 6.05, 25.79], [-2.79, 7.74, 26.59], [-1.28, 3.4, 26.57], [-5.54, 5.31, 27.64], [-4.06, 0.89, 27.45], [-2.78, 2.7, 28.19], [-1.75, 6.49, 28.29], [-5.54, 8.57, 29.1], [-3.55, 4.84, 28.93], [-1.68, 1.49, 29.81], [-1.47, 5.46, 6.98], [-3.02, 3.71, 6.54], [-6.07, 0.76, 7.63], [-4.45, 2.55, 7.51], [-4.95, 6.64, 7.43], [-1.96, 8.23, 8.32], [-13.49, 4.6, 7.61], [-16.38, 1.83, 8.47], [-15.1, 6.06, 8.51], [-13.8, 7.75, 9.44], [-12.4, 3.45, 9.34], [-0.0, 5.16, 10.22], [-15.09, 0.88, 10.23], [-13.74, 2.6, 11.08], [-12.39, 6.9, 11.1], [-0.01, 0.0, 11.95], [-15.08, 4.33, 11.96], [-13.74, 6.05, 12.83], [-12.4, 1.73, 12.82], [0.0, 3.46, 13.68], [-15.09, 7.78, 13.68], [-13.74, 0.86, 14.55], [-12.39, 5.19, 14.55], [0.0, 6.92, 15.41], [-15.09, 2.59, 15.41], [-13.74, 4.32, 16.28], [-12.39, 0.0, 16.28], [0.0, 1.73, 17.14], [-15.09, 6.05, 17.14], [-13.74, 7.78, 18.01], [-12.39, 3.46, 18.01], [0.0, 5.19, 18.87], [-15.09, 0.86, 18.87], [-13.74, 2.59, 19.74], [-12.39, 6.92, 19.74], [0.0, 0.0, 20.6], [-15.09, 4.32, 20.6], [-13.74, 6.05, 21.47], [-12.39, 1.73, 21.47], [0.0, 3.46, 22.33], [-15.09, 7.78, 22.33], [-13.74, 0.86, 23.2], [-12.39, 5.19, 23.2], [0.0, 6.92, 24.06], [-15.09, 2.59, 24.06], [-13.73, 4.33, 24.94], [-12.37, 0.01, 24.97], [-0.01, 1.63, 25.69], [-15.05, 6.06, 25.82], [-13.66, 7.74, 26.74], [-12.41, 3.48, 26.72], [-16.42, 5.14, 27.55], [-15.2, 0.69, 27.43], [-14.01, 2.55, 28.22], [-12.21, 7.07, 28.55], [-0.36, 8.37, 28.95], [-15.13, 4.23, 29.41], [-12.72, 1.61, 29.85], [-12.46, 5.46, 6.98], [-14.01, 3.71, 6.54], [-0.57, 0.76, 7.63], [-15.44, 2.55, 7.51], [-15.95, 6.64, 7.43], [-12.95, 8.23, 8.32], [-14.15, 1.59, 41.45], [-11.1, 0.52, 41.43], [-16.21, 6.96, 40.65], [-12.03, 7.03, 40.64], [-14.13, 8.22, 40.13], [-0.8, 0.51, 40.16], [-15.15, 2.64, 38.41], [-12.01, 1.65, 38.42], [-14.06, 4.8, 37.72], [-14.08, 0.47, 37.72], [-13.0, 6.96, 37.03], [-16.14, 7.95, 37.01], [-14.05, 1.42, 35.42], [-10.92, 0.44, 35.39], [-16.09, 6.94, 34.73], [-12.01, 6.93, 34.67], [-14.03, 8.12, 33.99], [-0.7, 0.43, 34.13], [-15.11, 2.64, 32.34], [-11.89, 1.67, 32.47], [-14.04, 4.8, 31.59], [-13.92, 0.54, 31.67], [-13.09, 6.94, 30.81], [-16.09, 8.19, 31.23], [-5.9, 1.59, 41.45], [-2.86, 0.52, 41.43], [-7.96, 6.96, 40.65], [-3.79, 7.03, 40.64], [-5.88, 8.22, 40.13], [-9.05, 0.51, 40.16], [-6.91, 2.64, 38.41], [-3.77, 1.65, 38.42], [-5.82, 4.8, 37.72], [-5.83, 0.47, 37.72], [-4.76, 6.96, 37.03], [-7.89, 7.95, 37.01], [-5.84, 1.42, 35.41], [-2.7, 0.47, 35.44], [-7.9, 6.95, 34.7], [-3.78, 6.94, 34.73], [-5.82, 8.14, 33.97], [-8.97, 0.44, 33.99], [-6.94, 2.66, 32.33], [-3.78, 1.7, 32.32], [-5.87, 4.85, 31.8], [-5.85, 0.48, 31.62], [-4.75, 6.95, 30.93], [-7.91, 7.88, 30.89], [-10.03, 5.92, 41.45], [-6.98, 4.84, 41.43], [-12.08, 2.63, 40.65], [-7.91, 2.7, 40.64], [-10.0, 3.89, 40.13], [-13.17, 4.83, 40.16], [-11.03, 6.96, 38.41], [-7.89, 5.97, 38.42], [-9.94, 0.48, 37.72], [-9.96, 4.79, 37.72], [-8.88, 2.63, 37.03], [-12.02, 3.62, 37.01], [-9.97, 5.76, 35.4], [-6.82, 4.79, 35.42], [-11.99, 2.63, 34.75], [-7.89, 2.61, 34.74], [-9.93, 3.81, 33.97], [-13.08, 4.78, 33.97], [-11.06, 6.88, 32.2], [-7.93, 5.98, 32.37], [-9.93, 0.37, 31.65], [-9.87, 4.73, 31.55], [-8.91, 2.54, 30.97], [-12.0, 3.6, 30.97], [-1.78, 5.92, 41.45], [-15.22, 4.84, 41.43], [-3.84, 2.63, 40.65], [-16.15, 2.7, 40.64], [-1.76, 3.89, 40.13], [-4.93, 4.83, 40.16], [-2.79, 6.96, 38.41], [-16.13, 5.97, 38.42], [-1.7, 0.48, 37.72], [-1.71, 4.79, 37.72], [-0.64, 2.63, 37.03], [-3.77, 3.62, 37.01], [-1.71, 5.75, 35.41], [-15.01, 4.78, 35.4], [-3.77, 2.62, 34.71], [-16.09, 2.62, 34.71], [-1.68, 3.77, 34.03], [-4.85, 4.78, 34.07], [-2.81, 7.0, 32.42], [-16.05, 6.04, 32.36], [-1.75, 0.5, 31.93], [-1.65, 4.94, 31.81], [-0.32, 3.18, 30.7], [-3.76, 3.92, 31.14]], "largest_force_eV_per_A": 0.043}, "notes_on_the_results": {"warnings": ["Si₃Ge's bare levels, and so the dipole, are those of its partly filled plane, and may be far from a real surface's. So may the line-up, where the crystals hardly bond."]}, "run_times": ["structure search with the learned potential PET-MAD and D3 (270 atoms): 725 s on 16 vCPUs (Intel Xeon).", "r²SCAN+rVV10 potentials and edges of a bulk crystal in our DFT code (4 atoms): 4 s on 16 vCPUs (AMD EPYC).", "HSE06 band edges of a bulk crystal in our DFT code (4 atoms): 7 s on 16 vCPUs (AMD EPYC).", "r²SCAN+rVV10 relaxation of a slab in our DFT code, 3 runs (96 to 270 atoms): 154 to 1,214 s each on 16 vCPUs (AMD EPYC).", "r²SCAN+rVV10 single point of a slab in our DFT code (270 atoms): 319 s on 60 vCPUs (AMD EPYC).", "r²SCAN+rVV10 single point of a slab in our DFT code, 2 runs (96 to 174 atoms): 60 to 126 s each on 16 vCPUs (AMD EPYC)."]}